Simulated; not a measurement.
{"series": "Local modes of Al_Si–F_i(0) across hosts", "what_changes": "the host", "about": "These values are gathered from the members' own records, and the series may have further members that aren't given here. A pair of members is compared in the methods that have both. The methods disagree on it if two put it in opposite orders, each by more than any stated margin, and it's otherwise too close to tell if one is within that margin. Signs are counted likewise. A percentage is null where the mean size is within the margin. Agreement between methods doesn't show that they're right.", "quantities": [{"quantity": "the harmonic wavenumber of the highest local vibrational mode of the defect's light atoms and their neighbours, in cm⁻¹", "methods_and_checks": ["Plane-wave PAW DFT in VASP, by finite displacements, in cells of 64 to 224 sites. Each method relaxes the defect itself, on one fixed lattice. A mode counts as local only outside the host's phonon bands, so a defect with none may still vibrate faster than one whose mode lies in a gap between them. Another method's value is for the mode that is highest in r²SCAN, though it may not be that method's own highest. It's r²SCAN's value times their ratio, which may be from a smaller cell or fewer k-points. A small v is a vacancy. For modes of heavier atoms, r²SCAN passed a check against 45 measured lines in semiconductors, with none in an oxide. It found no mode for one. Its harmonic values of the rest were 2.0% off on average and 9% at worst, and its changes between defects in one host were 8% off, with the right sign in 269 of the 270 that were over 3%. HSE06 was about 2% off, and PBEsol and RPBE 3 to 4% too low."], "members": [{"member": "4H-SiC", "note": "In r²SCAN it lies 2% above the host's phonon bands, but so near them that the longest longitudinal optical waves, which the cell lacks, may reach it. The light atom with the largest share is F (34%), which is nearest to C at 1.45 Å and Al at 1.72 Å.", "r²SCAN": 977.0, "HSE06": 1022.0, "PBEsol": 953.0}, {"member": "silicon", "note": "In r²SCAN it lies 39% above the host's phonon bands. The light atom with the largest share is F (77%), which is nearest to Si at 1.69 Å and Al at 1.79 Å.", "r²SCAN": 723.0, "HSE06": 719.0, "PBEsol": 645.0, "RPBE": 653.0}], "agreement": {"margin": 10.0, "all methods": {"on_each_member's_sign": {"agree": 2, "disagree": 0}, "on_each_pair's_order": {"agree": 1, "disagree": 0}}, "HSE06 against r²SCAN": {"on_each_member's_sign": {"agree": 2, "disagree": 0}, "on_each_pair's_order": {"agree": 1, "disagree": 0}, "mean_difference": 20.5, "mean_absolute_difference_as_percent_of_the_mean_size": 2.9, "mean_absolute_difference_in_changes_between_members_as_percent_of_their_mean_size": 19.3}, "PBEsol against r²SCAN": {"on_each_member's_sign": {"agree": 2, "disagree": 0}, "on_each_pair's_order": {"agree": 1, "disagree": 0}, "mean_difference": -51.0, "mean_absolute_difference_as_percent_of_the_mean_size": 6.0, "mean_absolute_difference_in_changes_between_members_as_percent_of_their_mean_size": 21.3}}}]}